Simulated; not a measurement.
{"formula": "GaAlBr4", "space_group": "Pnna", "property": "Bader charges", "method": {"name": "r²SCAN+rVV10, with Bader's analysis of the density", "program": "our DFT code", "known_error": "In our tests on over 100 crystals, our DFT code's and VASP's mean charges of an element differed by 0.01 e in the median, and by about 0.3 e at most, in perchlorates, where our DFT code's match a calculation with all the electrons."}, "notes": ["A Bader charge is not an oxidation state: in a salt it's usually smaller, and in an alloy it also counts how the atoms share the space.", "Our own script averages the atoms' charges, and gives any maximum of the density on a bond between two like atoms of a non-metal or metalloid to those atoms.", "The remaining notes are on the crystal's structure and ground state.", "The gap of a halide in r²SCAN+rVV10 is typically 25 to 35% too narrow, by our tests."], "structure": {"cell": {"a": 7.502, "b": 9.853, "c": 9.952}, "sites": [["Ga", "4d", 0.1395, 0.25, 0.25], ["Al", "4c", 0.25, 0, 0.6813], ["Br", "8e", 0.0034, 0.0443, 0.8138], ["Br", "8e", 0.1674, 0.6838, 0.9496]], "relaxed_in": "r²SCAN+rVV10", "starting_structure": "a guess, made by putting other elements into another crystal's structure, and relaxing or resizing it with learned potentials"}, "values": {"mean_charges_e": {"Ga": 0.71, "Al": 2.36, "Br": -0.77}, "mean_basin_volumes_Å3": {"Ga": 24.5, "Al": 5.3, "Br": 38.4}}, "ground_state": {"method": "r²SCAN+rVV10", "program": "our DFT code", "energy_above_hull_meV_per_atom": 5, "magnetic_order": "none"}, "notes_on_the_results": {"notes": ["The remaining notes are on the crystal's structure and ground state.", "The crystal's relaxation began in space group P2_1/c with 24 atoms in the primitive cell, and ended within 0.03 Å of the higher symmetry of space group Pnna.", "The crystal's strongest bonds, judged by their lengths, formed chains before its relaxation, and now form a three-dimensional network."]}, "run_times": {"this_property": ["Our DFT code, r²SCAN+rVV10 single point with Bader charges (24 atoms, 54 k-points): 15 s on 16 vCPUs (AMD EPYC)."]}}